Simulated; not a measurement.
{"property": "binding of a point defect to a dislocation", "host": "W", "host_structure": "bcc", "dislocation": "1/2⟨111⟩ 71° mixed dislocation", "burgers_vector": "1/2⟨111⟩, 2.73 Å long", "line": "⟨111⟩", "glide_plane": "{110}", "defect": "Ag in place of W", "series": ["Substitutes for W, and its vacancy, at the 1/2⟨111⟩ 71° mixed dislocation in W, by defect", "Ag in place of W at the dislocations of W, by dislocation", "Substitutional Ag at the 1/2⟨111⟩ 71° mixed dislocation in bcc elements, by host"], "definition": "The defect's energy in the perfect crystal less that at its best place found at the core, each over the same cell without it, so that a positive value means attraction. The defect is defined by the atoms added and removed, and may take any shape.", "cell": "A periodic cell of 609 atoms, 8.2 Å long along the line, has two straight dislocations of opposite sign. Each lies 22 Å from the nearest other, and the cell was strained to cancel its mean normal stresses across the line, which leaves shear stresses of up to 0.9 GPa. One dislocation takes the defect.", "method": "Plane-wave PAW DFT in our DFT code, at 0 K, with no vibrations or spin–orbit coupling. Every run has a cutoff of 330 eV (the middle of its fade, and below the program's default for many elements), with our DFT code's larger frozen core for W, and Gaussian smearing of 0.25 eV. PBEsol relaxed the structures, at its own lattice. The values in r²SCAN and RPBE are single points on those, scaled to each one's own volume. Each supercell's energy follows our DFT code's search for lower electronic states, magnetic ones included. The reference is a perfect supercell of 216 atoms with the same length along the line. Forces are under 0.02 eV/Å, with the atoms over 11 Å across the line from the defect held, on a 1×1×2 k-mesh that is shifted by a quarter step. Half-shifted meshes of 2×2×8 and 3×3×8 in the two cells, run from the same moments with no new search, change PBEsol's binding by -0.06 eV, which is added to each method's value. They also decide between places within 0.08 eV.", "search": "At the core the learned potential PET-MAD made 31 relaxations, from unlike sites and from random leaps. DFT relaxed 5 structures: the lowest of those and some sites picked for their strain or bonding. The perfect crystal was searched likewise, with 1 in DFT.", "known_errors": "This kind of calculation narrowly missed its check against measurements. r²SCAN gave 9 of 13 bindings within a factor of 1.5 (median error 18%), while H in Al, N in Fe, O in Ta and Ag in Al were 36 to 70% too weak. Differences between like cases had 13 of 16 signs right, but a median error of 53%, where 50% was allowed. That covers only the hosts Al, Fe, Ni, Cu, Ag, Ta and W. In a test with embedded-atom potentials, this cell bound a vacancy 9% more strongly in W and 9% more strongly in Fe than a cell over twice as wide. In 5 DFT repeats, a line at least half as long again changed the binding by 0.015 eV (3%) on average. In 11 random cases, a search twice as wide and from another seed changed none by over 0.03 eV (3%). On nine bindings in Al, Cu, Mo and W, eight of them in smaller cells, r²SCAN in VASP differed by 0.012 eV (2%) on average, and by at most 0.035 eV (9%). On 27 in Al, Nb and Ta it differed by 0.029 eV (4%) on average, and most for Fe, whose moments differed too: by 0.12 eV (14%) in Ta, and by 0.23 eV in Nb, where our DFT code found no binding. In 58 tests of r²SCAN, PBEsol and RPBE on small cells, these settings gave forces within 0.5% of those at 600 eV with the default cores.", "binding_energy_eV": {"PBEsol": 1.07, "r²SCAN": 1.12, "RPBE": 1.07}, "agreement": "All find attraction. They span 0.05 eV, or 5% of their mean size.", "by_place": {"about": "PBEsol's binding at each unlike place that it relaxed, on the relaxations' mesh, plus the finer meshes' change of the best place's binding. So the other rows can be 0.1 eV off.", "columns": ["x from the core's middle (Å)", "y", "the clean site's volume (% over the crystal's)", "nearest atoms", "binding (eV)"], "rows": [[-1.1, 1.9, 13.0, "11 W at 2.66–3.30 Å", 1.07], [-1.1, -0.4, -3.1, "11 W at 2.54–3.13 Å", 0.72], [1.2, -0.4, -2.9, "11 W at 2.54–3.13 Å", 0.7], [-16.2, 0.2, -0.1, "14 W at 2.77–3.13 Å", 0.02, "between the dislocations"], [0.0, -2.8, -5.1, "14 W at 2.65–3.11 Å", -0.03]]}, "structures_in_PBEsol": {"about": "Of the main states. Atoms are given in Å from the guest, with z along the line, and at the core y normal to {110}. The crystal's nearest neighbours are 2.73 Å apart. A Löwdin charge depends on its basis, and suits only a comparison of the two places.", "clean_core": {"atoms_unlike_the_crystal's_by_common_neighbour_analysis_in_2.73_ang_of_line": {"other": 4}}, "at_the_core": {"ang_from_the_core's_middle": 2.2, "side": "away from the extra half-plane (stretched)", "clean_site's_Voronoi_volume_percent_over_the_crystal's": 13.0, "nearest_atoms": "11 W at 2.66–3.30 Å", "ang_off_its_site": 0.47, "host_atoms_that_moved_over_0.3_bonds": 0, "Lowdin_charge_e": 0.57, "moment_added_to_the_cell_muB": 0.0, "atoms": ["Ag 0.00 0.00 0.00", "W 1.26 2.19 -0.84", "W -0.08 -2.39 -1.29", "W -0.53 0.01 2.71", "W -0.03 -2.37 1.46", "W -0.49 -0.07 -2.83", "W -1.65 2.18 0.91", "W 1.17 2.09 1.92", "W 2.86 0.01 1.18", "W 2.83 0.03 -1.57", "W -1.61 2.16 -1.81", "W 2.28 -2.36 -0.40", "W -2.41 -2.22 0.61", "W -3.23 0.09 -1.04", "W -3.25 0.10 1.69", "W -2.43 -2.25 -2.12", "W 2.29 -2.36 2.34"]}, "in_the_perfect_crystal": {"nearest_atoms": "14 W at 2.77–3.13 Å", "ang_off_its_site": 0.0, "host_atoms_that_moved_over_0.3_bonds": 0, "Lowdin_charge_e": 0.62, "moment_added_to_the_cell_muB": 0.0, "atoms": ["Ag 0.00 0.00 0.00", "W 0.00 0.00 -2.77", "W 0.00 0.00 2.77", "W -1.31 -2.26 0.93", "W -2.62 0.00 -0.92", "W 1.31 -2.27 -0.92", "W 2.62 0.00 0.92", "W 1.31 2.27 -0.92", "W -1.31 2.27 0.92", "W 1.28 -2.21 1.81", "W -1.28 -2.21 -1.81", "W -1.28 2.21 -1.81", "W 2.56 0.00 -1.81", "W -2.56 0.00 1.81", "W 1.28 2.22 1.81"]}}, "run_times": ["PBEsol relaxation of the host alone in the dipole's cell, with a search for lower electronic states, in our DFT code (609 atoms): 134 s on one H200.", "a search of a defect's sites and shapes, with the learned potential PET-MAD, 2 runs (216 to 609 atoms): 90 to 118 s each on 16 vCPUs (AMD EPYC).", "PBEsol relaxation of the defect in the dipole's cell, with a search for lower electronic states, in our DFT code, 5 runs (609 atoms): 121 to 132 s each on one H100.", "PBEsol single point of the host alone in the dipole's cell, on a finer mesh, in our DFT code (609 atoms): 82 s on one H100.", "PBEsol single point of the defect in the dipole's cell, on a finer mesh, in our DFT code (609 atoms): 91 s on one H100.", "r²SCAN single point of the defect in the dipole's cell, with a search for lower electronic states, in our DFT code (609 atoms): 196 s on one H100.", "r²SCAN single point of the host alone in the dipole's cell, with a search for lower electronic states, in our DFT code (609 atoms): 190 s on one H200.", "RPBE single point of the defect in the dipole's cell, with a search for lower electronic states, in our DFT code (609 atoms): 107 s on one H100.", "RPBE single point of the host alone in the dipole's cell, with a search for lower electronic states, in our DFT code (609 atoms): 99 s on one H100.", "PBEsol relaxation of the host alone in the perfect supercell, with a search for lower electronic states, in our DFT code (216 atoms): 1,036 s on 8 vCPUs (AMD EPYC).", "PBEsol relaxation of the defect in the perfect supercell, with a search for lower electronic states, in our DFT code (216 atoms): 1,739 s on 8 vCPUs (AMD EPYC).", "PBEsol single point of the host alone in the perfect supercell, on a finer mesh, in our DFT code (216 atoms): 25 s on one H200.", "PBEsol single point of the defect in the perfect supercell, on a finer mesh, in our DFT code (216 atoms): 26 s on one H100.", "r²SCAN single point of the defect in the perfect supercell, with a search for lower electronic states, in our DFT code (216 atoms): 2,293 s on 8 vCPUs (AMD EPYC).", "r²SCAN single point of the host alone in the perfect supercell, with a search for lower electronic states, in our DFT code (216 atoms): 1,299 s on 8 vCPUs (AMD EPYC).", "RPBE single point of the defect in the perfect supercell, with a search for lower electronic states, in our DFT code (216 atoms): 1,516 s on 8 vCPUs (AMD EPYC).", "RPBE single point of the host alone in the perfect supercell, with a search for lower electronic states, in our DFT code (216 atoms): 767 s on 8 vCPUs (AMD EPYC)."]}